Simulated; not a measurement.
{"formula": "YAgGa", "space_group": "Imm2", "property": "orbital make-up of the electronic states", "method": {"name": "r²SCAN, with Löwdin's projections of the states", "program": "our DFT code", "known_error": "In our tests on 61 crystals, our DFT code and VASP agreed within 0.05 eV on a centre and 1 point on a share nine times in ten, but another choice of orbitals often changes a share by 10 to 60% of itself, and typically moves a centre by 0.1 eV, or by 0.3 for an early metal's d and 0.7 for a metal's p."}, "notes": ["Our DFT code projects the states on free atoms' orbitals, made orthogonal by Löwdin's method, and our own script averages over energy, so counts and shares are approximate.", "A shell's centre is the mean energy of the middle 80% of its filled states, over all its element's atoms, and its marks are the means around their 10% and 90% points. Its count includes its share of the bonds, so a formally empty shell has one too.", "Energies are from the Fermi level, and states are counted down to −12 eV, or −17 for Y 4d, Ga 4s and Ga 4p. A shell may have gaps between its marks, so its centre is a mean and needn't be a level. Weight in a distant band can pull a mark far out, and the centre too.", "Densities of states are of both spins, and are converged to about 5%, except beside narrow peaks and in dips. Those at the Fermi level are averaged over about 0.1 eV, so beside a steep edge they take in its tail.", "The rest of the states lies in shells that aren't named, such as most elements' outer s, or in no orbital, as between the atoms. Most metals' empty p shells aren't projected on, so their neighbours' counts and shares take in part of that weight.", "The d shell of Y is wide enough to take in part of the neighbours' states, so its weight in the filled states and at the Fermi level can be too high."], "caution": "The crystal's structure or ground state is in some doubt; see the notes after the results.", "structure": {"cell": {"a": 4.554, "b": 7.031, "c": 7.834}, "sites": [["Y", "2a", 0, 0, 0], ["Y", "2b", 0, 0.5, 0.0529], ["Ag", "4d", 0, 0.2212, 0.3614], ["Ga", "4d", 0, 0.3002, 0.6934]], "relaxed_in": "r²SCAN", "starting_structure": "a guess, made by putting other elements into another crystal's structure, and relaxing or resizing it with learned potentials"}, "values": {"filled_shells": {"Y 4d": {"electrons_per_atom": 2.0, "centre_eV": -2.36, "lower_mark_eV": -6.4, "upper_mark_eV": -0.4}, "Ag 4d": {"electrons_per_atom": 9.7, "centre_eV": -5.45, "lower_mark_eV": -6.0, "upper_mark_eV": -4.6}, "Ga 4s": {"electrons_per_atom": 1.2, "centre_eV": -6.64, "lower_mark_eV": -8.4, "upper_mark_eV": -2.8}, "Ga 4p": {"electrons_per_atom": 2.6, "centre_eV": -2.34, "lower_mark_eV": -5.8, "upper_mark_eV": -0.7}}, "states_at_the_fermi_level_per_eV_per_atom": 0.37, "mean_states_per_eV_per_atom_in_ranges_from_the_fermi_level": {"−1.5 to 0 eV": 0.54, "−0.3 to 0 eV": 0.36, "0 to 0.3 eV": 0.44, "0 to 1.5 eV": 0.51}, "shares_at_the_fermi_level_percent": {"Y 4d": 62, "Ga 4p": 16, "Ag 4d": 4, "Ga 4s": 1, "the rest": 16}, "states_at_the_fermi_level_per_eV_per_atom_of_its_element": {"Y 4d": 0.68, "Ag 4d": 0.042, "Ga 4s": 0.014, "Ga 4p": 0.18}}, "ground_state": {"method": "r²SCAN", "program": "our DFT code", "energy_above_hull_meV_per_atom": 0, "magnetic_order": "none"}, "notes_on_the_results": {"notes": ["Within 1.5 eV of the Fermi level the density of states, per eV and atom and averaged over about 0.1 eV, is highest (0.90) at +0.45 eV. It stays above half of that from +0.18 to +0.88 eV. Within 1.5 eV of the Fermi level it is lowest (0.27) at −0.40 eV.", "The remaining notes are on the crystal's structure and ground state.", "Learned potentials relaxed some other structures of this formula and put them higher, and DFT didn't calculate them, so one may still be lower."]}, "run_times": {"this_property": ["Our DFT code, r²SCAN single point with density of states (6 atoms, 9×9×9 k-mesh, 17×17×17 k-mesh for the density of states): 45 s on 16 vCPUs (AMD EPYC)."]}}